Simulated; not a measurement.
{"material": "P2₁3 ZrOS(110) on F-43m InSb(110)", "family": "junctions of semiconductors and insulators", "design": {"substrate": "InSb", "film": "ZrOS", "fit": 1}, "method": "One abrupt interface between two stoichiometric slabs in vacuum, at 0 K, with the film strained to the substrate. Indices are on the axes of each space group's standard setting. Each crystal was relaxed beforehand in r²SCAN+rVV10 in VASP. The learned potential PET-MAD ranked its faces and endings, and with D3 chose the arrangement, and but for magnetic metals and some other magnets set the film's thinning and inner displacements and each slab's far face, which DFT holds as they are. r²SCAN+rVV10 in our DFT code (PAW, 480 eV, dipole correction) relaxed up to 6 Å on each side of the interface, and the same atoms of each slab alone, for up to three pairs of endings. The values are those of the pair with the highest work of separation less the cost of its two cuts, which is the potential's less what the bare slabs gain in DFT. Band edges are those of the unstrained bulk crystals in HSE06, plus any spin–orbit shift from r²SCAN in VASP, lined up by the atoms' potentials in each slab's middle, and followed to the interface along any field there.", "check_against_measurements": {"summary": "The valence offsets were compared with published measurements on 103 pairs, whatever face was measured, and the conduction offsets on 40, many of them derived from measured gaps. They were 0.91 and 0.93 eV off (root mean square). Half of the valence offsets were within 0.38 eV, but 19 missed by over 1 eV, and the worst by 3.9 eV. Sorted afterwards, those with a face that is said to be made neutral by a partly filled plane, or with a warning of a field, did no better than predicting no change, and those with a gap of over 6 eV were about 1.2 eV off. The work and the dipole are unchecked. About a fifth of the library was added after this comparison: most of its magnets, ordered alloys and semimetals, every crystal of over 24 atoms, and those with Pr, Nd or a noble gas.", "properties": {"valence offset": {"bar": "missed, with a mean error in a change of 0.92 eV, against a bar of 0.35 and 1.76 for predicting no change", "least_change_taken_as_resolved": "0.95 eV"}, "conduction offset": {"bar": "missed, with a mean error in a change of 0.70 eV, against a bar of 0.35 and 1.42 for predicting no change", "least_change_taken_as_resolved": "0.95 eV"}}}, "known_limit": "Our DFT code often warns that a k-mesh, which is shifted off Γ, lacks the crystal's symmetry. For 107 bulk crystals with that warning, the HSE06 gaps were within 0.1 eV of VASP's. Its effect on the slabs is untested.", "warnings": ["Nothing tests how far the two crystals would react in time, or whether this interface could be grown. Other faces, endings or oxygen contents can give very different values."], "caution": "Some of these results are doubtful; see the notes after them.", "substrate": {"formula": "InSb", "space_group": "F-43m", "lattice_lengths_A": [6.528, 6.528, 6.528], "face": "(110)", "cells_in_the_ending": 1, "outer_planes_before_relaxing": "InSb, InSb at 2.3 Å", "on_the_relaxed_bare_face": "each element's outermost atom lies at a depth of 0.0 Å for Sb and 0.8 Å for In", "hse06_gap_eV": 0.09, "r2scan_rvv10_gap_without_spin_orbit_coupling_eV": 0.09, "spin_orbit_coupling_included": true, "bare_ionisation_energy_eV": 4.59, "bare_electron_affinity_eV": 4.5}, "film": {"formula": "ZrOS", "space_group": "P2_13", "lattice_lengths_A": [5.708, 5.708, 5.708], "face": "(110)", "cells_in_the_ending": 1, "outer_planes_before_relaxing": "S, ZrOS at 0.7 Å, ZrO at 1.3 Å, ZrO at 2.0 Å", "on_the_relaxed_bare_face": "each element's outermost atom lies at a depth of 0.0 Å for S, 0.8 Å for O and 1.0 Å for Zr", "note": "The lattice lengths are the unstrained crystal's, and the bare levels the strained film's.", "hse06_gap_eV": 3.48, "r2scan_rvv10_gap_without_spin_orbit_coupling_eV": 2.82, "spin_orbit_coupling_included": true, "bare_ionisation_energy_eV": 7.03, "bare_electron_affinity_eV": 3.55}, "fit": "2 cells of ZrOS(110) on 3 of InSb(110), with [1-10] along [1-1-2], in 90.4 Å² and 180 atoms; the film is strained by −1.0% and −1.0% in the plane and +1.1% along its normal", "values": {"valence_offset_eV": -2.22, "conduction_offset_eV": 1.17, "work_of_separation_J_per_m2": 0.42, "shortest_distance_across_A": 2.48, "interface_dipole_eV": 0.22, "alignment": "straddling (type I), with the lower conduction edge in InSb and the higher valence edge in InSb"}, "standard_errors": {}, "definitions": {"valence_offset_eV": "The film's valence edge less the substrate's.", "conduction_offset_eV": "The film's conduction edge less the substrate's.", "work_of_separation_J_per_m2": "The energy to part the interface into two relaxed slabs, with the film still strained.", "shortest_distance_across_A": "The shortest distance between an atom of the substrate and one of the film.", "interface_dipole_eV": "How far joining raises the film's levels against the substrate's, from where a common vacuum level puts them."}, "search": ["the learned potential PET-MAD, with D3's dispersion, relaxed 32 placings, and has a work of separation of 0.56 J/m² for this one", "InSb ends, before relaxing and in one cell of its face, in InSb, InSb at 2.3 Å", "ZrOS ends, before relaxing and in one cell of its face, in S, ZrOS at 0.7 Å, ZrO at 1.3 Å, ZrO at 2.0 Å", "ZrOS is chiral, and the search may have laid it in either hand"], "other_endings": [], "bonding": "shortest distance across 2.48 Å (S–Sb, the film's atom first); contacts within 1.17 times their covalent radii and 0.7 Å of both atoms' shortest: S–Sb 1.1 per nm² at 2.48 Å, S–In 2.2 per nm² at 2.64–2.85 Å, Zr–In 1.1 per nm² at 2.88 Å, Zr–Sb 3.3 per nm² at 3.23–3.58 Å", "structure": {"cell_A": [[4.616, 6.528, 0.0], [-9.231, 6.528, 0.0], [0.0, 0.0, 56.0]], "symbols": "In Sb In Sb In Sb In Sb In Sb In Sb In Sb In Sb In Sb In Sb In Sb In Sb In Sb In Sb In Sb In Sb In Sb In Sb In Sb In Sb In Sb In Sb In Sb In Sb In Sb In Sb In Sb In Sb In Sb In Sb S Zr O S Zr O O Zr Zr O S S S Zr O S Zr O O Zr Zr O S S S Zr O S Zr O O Zr Zr O S S S Zr O S Zr O O Zr Zr O S S S Zr O S Zr O O Zr Zr O S S S Zr O S Zr O O Zr Zr O S S S Zr O S Zr O O Zr Zr O S S S Zr O S Zr O O Zr Zr O S S S Zr O S Zr O O Zr Zr O S S S Zr O S Zr O O Zr Zr O S S", "substrate_atoms": 60, "positions_from_the_learned_potential_A": [[-2.31, 10.26, 7.48], [-4.62, 11.63, 6.66], [-4.61, 6.47, 9.17], [-2.3, 8.11, 9.26], [-2.31, 9.79, 11.53], [-4.62, 11.42, 11.53], [-4.62, 6.53, 13.84], [-2.31, 8.16, 13.84], [-2.31, 9.79, 16.15], [-4.62, 11.42, 16.15], [-4.62, 6.53, 18.46], [-2.31, 8.16, 18.46], [-2.31, 9.79, 20.77], [-4.62, 11.42, 20.77], [-4.62, 6.53, 23.07], [-2.31, 8.16, 23.07], [-2.52, 9.68, 25.43], [-4.61, 11.57, 25.54], [-4.98, 6.27, 27.32], [-2.41, 7.69, 27.52], [2.3, 3.73, 7.48], [0.0, 5.1, 6.66], [-4.61, 13.0, 9.17], [-6.92, 8.11, 9.26], [2.31, 3.26, 11.53], [-0.0, 4.9, 11.53], [0.0, 0.0, 13.84], [-6.92, 8.16, 13.84], [-6.92, 9.79, 16.15], [-0.0, 4.9, 16.15], [0.0, 0.0, 18.46], [-6.92, 8.16, 18.46], [2.31, 3.26, 20.77], [-0.0, 4.9, 20.77], [0.0, 0.0, 23.07], [-6.92, 8.16, 23.07], [-6.79, 9.77, 25.43], [0.1, 4.89, 25.34], [0.02, 0.61, 27.57], [-6.71, 8.41, 27.96], [-2.31, 3.73, 7.48], [-4.62, 5.1, 6.66], [0.01, 6.47, 9.17], [2.31, 8.11, 9.26], [-2.31, 3.26, 11.53], [-4.62, 4.9, 11.53], [0.0, 6.53, 13.84], [-2.31, 1.63, 13.84], [-2.31, 3.26, 16.15], [-4.62, 4.9, 16.15], [0.0, 6.53, 18.46], [2.31, 8.16, 18.46], [-2.31, 3.26, 20.77], [-4.62, 4.9, 20.77], [0.0, 6.53, 23.07], [-2.31, 1.63, 23.07], [-2.27, 3.36, 25.27], [-4.75, 4.65, 25.15], [0.35, 6.76, 27.44], [-2.29, 2.17, 27.76], [-4.05, 12.38, 49.34], [-7.69, 7.95, 48.33], [2.29, 6.54, 48.56], [-0.86, 5.65, 48.85], [2.87, 4.76, 47.99], [1.15, 3.48, 48.01], [-2.06, 3.33, 47.28], [1.73, 7.91, 47.27], [-0.22, 3.88, 46.54], [-4.87, 11.16, 46.6], [-0.25, 1.27, 46.5], [1.66, 5.6, 45.87], [-6.42, 8.89, 45.24], [-5.34, 11.29, 44.55], [0.03, 3.41, 44.52], [-2.94, 2.34, 44.53], [0.58, 1.48, 43.95], [3.63, 6.66, 43.76], [0.18, 6.67, 43.26], [-0.57, 4.75, 43.07], [2.06, 7.1, 42.47], [-7.18, 7.89, 42.49], [2.06, 4.52, 42.48], [-0.63, 2.35, 41.81], [-4.1, 12.13, 41.12], [-7.68, 8.01, 40.46], [2.34, 6.66, 40.45], [-0.63, 5.61, 40.45], [2.89, 4.75, 39.87], [1.33, 3.39, 39.68], [-2.13, 3.4, 39.18], [1.73, 8.01, 38.99], [-0.25, 3.83, 38.39], [-4.87, 11.16, 38.41], [-0.25, 1.25, 38.4], [1.67, 5.61, 37.74], [-6.41, 8.87, 37.04], [-5.37, 11.28, 36.38], [0.03, 3.4, 36.37], [-2.94, 2.34, 36.38], [0.58, 1.48, 35.79], [3.63, 6.66, 35.6], [0.18, 6.67, 35.1], [-0.56, 4.75, 34.96], [2.05, 7.09, 34.33], [-7.18, 7.91, 34.34], [2.07, 4.52, 34.31], [-0.68, 2.38, 33.62], [-4.12, 12.16, 33.03], [-7.73, 8.04, 32.37], [2.2, 6.65, 32.24], [-0.68, 5.61, 32.36], [2.96, 4.81, 31.69], [1.4, 3.42, 31.56], [-2.36, 3.58, 30.91], [1.6, 8.09, 30.87], [-0.31, 3.82, 30.57], [-4.84, 11.3, 30.3], [-0.36, 1.33, 30.37], [1.25, 5.39, 29.4], [0.57, 9.12, 49.34], [-3.07, 4.69, 48.33], [-2.33, 9.8, 48.56], [-5.47, 8.91, 48.85], [-1.74, 8.03, 47.99], [-3.46, 6.74, 48.01], [-6.67, 6.6, 47.28], [-2.89, 11.18, 47.27], [-4.84, 7.15, 46.54], [-0.25, 7.9, 46.6], [-4.86, 4.54, 46.5], [-2.95, 8.86, 45.87], [-1.81, 5.63, 45.24], [-0.72, 8.02, 44.55], [-4.58, 6.67, 44.52], [-7.55, 5.6, 44.53], [-4.04, 4.75, 43.95], [-0.98, 9.92, 43.76], [-4.43, 9.93, 43.26], [-5.19, 8.01, 43.07], [-2.56, 10.36, 42.47], [-2.56, 4.63, 42.49], [-2.56, 7.78, 42.48], [-5.25, 5.61, 41.81], [0.51, 8.87, 41.12], [-3.06, 4.75, 40.46], [-2.28, 9.92, 40.45], [-5.25, 8.87, 40.45], [-1.73, 8.01, 39.87], [-3.29, 6.66, 39.68], [-6.74, 6.67, 39.18], [-2.88, 11.27, 38.99], [-4.87, 7.1, 38.39], [-0.25, 7.89, 38.41], [-4.87, 4.52, 38.4], [-2.94, 8.87, 37.74], [-1.79, 5.61, 37.04], [-0.75, 8.01, 36.38], [-4.59, 6.66, 36.37], [-7.55, 5.61, 36.38], [-4.04, 4.75, 35.79], [-0.98, 9.92, 35.6], [-4.43, 9.93, 35.1], [-5.19, 8.02, 34.95], [-2.56, 10.35, 34.33], [-2.56, 4.65, 34.35], [-2.57, 7.78, 34.27], [-5.28, 5.64, 33.59], [0.48, 8.94, 33.01], [-3.11, 4.8, 32.4], [-2.29, 9.96, 32.22], [-5.24, 8.88, 32.3], [-1.73, 8.04, 31.68], [-3.27, 6.59, 31.34], [-6.89, 6.79, 30.95], [-2.97, 11.35, 30.87], [-4.96, 7.2, 30.36], [-0.3, 7.98, 30.33], [-5.2, 4.81, 29.55], [-3.18, 8.95, 29.51]], "relaxed_positions_A": [[-2.31, 10.26, 7.48], [-4.62, 11.63, 6.66], [-4.61, 6.47, 9.17], [-2.3, 8.11, 9.26], [-2.31, 9.79, 11.53], [-4.62, 11.42, 11.53], [-4.62, 6.53, 13.84], [-2.31, 8.16, 13.84], [-2.31, 9.79, 16.15], [-4.62, 11.42, 16.15], [-4.62, 6.53, 18.46], [-2.31, 8.16, 18.46], [-2.31, 9.79, 20.77], [-4.62, 11.42, 20.77], [-4.62, 6.53, 23.07], [-2.31, 8.16, 23.07], [-2.41, 9.76, 25.41], [-4.67, 11.43, 25.47], [-4.75, 6.1, 27.52], [-2.3, 7.68, 27.38], [2.3, 3.73, 7.48], [0.0, 5.1, 6.66], [-4.61, 13.0, 9.17], [-6.92, 8.11, 9.26], [2.31, 3.26, 11.53], [0.0, 4.9, 11.53], [0.0, 0.0, 13.84], [-6.92, 8.16, 13.84], [-6.92, 9.79, 16.15], [0.0, 4.9, 16.15], [0.0, 0.0, 18.46], [-6.92, 8.16, 18.46], [2.31, 3.26, 20.77], [0.0, 4.9, 20.77], [0.0, 0.0, 23.07], [-6.92, 8.16, 23.07], [-6.86, 9.62, 25.52], [0.15, 4.92, 25.39], [0.08, 0.42, 27.47], [-6.75, 8.23, 27.97], [-2.31, 3.73, 7.48], [-4.62, 5.1, 6.66], [0.01, 6.47, 9.17], [2.31, 8.11, 9.26], [-2.31, 3.26, 11.53], [-4.62, 4.9, 11.53], [0.0, 6.53, 13.84], [-2.31, 1.63, 13.84], [-2.31, 3.26, 16.15], [-4.62, 4.9, 16.15], [0.0, 6.53, 18.46], [2.31, 8.16, 18.46], [-2.31, 3.26, 20.77], [-4.62, 4.9, 20.77], [0.0, 6.53, 23.07], [-2.31, 1.63, 23.07], [-2.24, 3.4, 25.26], [-4.68, 4.73, 25.16], [0.37, 6.68, 27.66], [-2.14, 2.12, 27.74], [-4.28, 11.64, 49.32], [-7.91, 7.21, 48.31], [2.06, 5.8, 48.55], [-1.09, 4.91, 48.84], [2.65, 4.02, 47.98], [0.93, 2.74, 48.0], [-2.29, 2.59, 47.27], [1.5, 7.17, 47.26], [-0.45, 3.14, 46.53], [-5.09, 10.42, 46.59], [-0.47, 0.53, 46.49], [1.44, 4.86, 45.85], [-6.65, 8.15, 45.23], [-5.56, 10.55, 44.53], [-0.19, 2.67, 44.51], [-3.16, 1.6, 44.52], [0.35, 0.74, 43.94], [3.41, 5.92, 43.75], [-0.04, 5.93, 43.25], [-0.8, 4.0, 43.05], [1.83, 6.35, 42.46], [-7.4, 7.15, 42.48], [1.83, 3.78, 42.47], [-0.86, 1.6, 41.8], [-4.33, 11.39, 41.1], [-7.9, 7.27, 40.45], [2.11, 5.92, 40.43], [-0.86, 4.87, 40.44], [2.66, 4.01, 39.86], [1.1, 2.65, 39.67], [-2.35, 2.66, 39.17], [1.51, 7.27, 38.97], [-0.48, 3.09, 38.38], [-5.09, 10.41, 38.4], [-0.48, 0.51, 38.39], [1.45, 4.87, 37.72], [-6.64, 8.13, 37.03], [-5.6, 10.54, 36.37], [-0.2, 2.65, 36.35], [-3.16, 1.6, 36.36], [0.35, 0.74, 35.78], [3.41, 5.92, 35.59], [-0.04, 5.93, 35.09], [-0.8, 4.01, 34.9], [1.83, 6.32, 34.3], [-7.4, 7.17, 34.32], [1.83, 3.76, 34.3], [-0.87, 1.62, 33.63], [-4.33, 11.43, 33.04], [-7.92, 7.3, 32.3], [2.08, 5.89, 32.26], [-0.84, 4.84, 32.28], [2.77, 4.04, 31.59], [1.18, 2.65, 31.41], [-2.42, 2.75, 30.98], [1.47, 7.29, 30.9], [-0.48, 3.08, 30.35], [-4.99, 10.56, 30.31], [-0.55, 0.53, 30.26], [1.2, 4.89, 29.42], [0.34, 8.38, 49.32], [-3.3, 3.94, 48.31], [-2.55, 9.06, 48.55], [-5.7, 8.17, 48.84], [-1.97, 7.28, 47.98], [-3.69, 6.0, 48.0], [-6.9, 5.85, 47.27], [-3.12, 10.44, 47.26], [-5.07, 6.4, 46.53], [-0.48, 7.16, 46.59], [-5.09, 3.79, 46.49], [-3.18, 8.12, 45.85], [-2.03, 4.89, 45.23], [-0.95, 7.28, 44.53], [-4.81, 5.93, 44.51], [-7.78, 4.86, 44.52], [-4.26, 4.01, 43.94], [-1.21, 9.18, 43.75], [-4.66, 9.19, 43.25], [-5.42, 7.27, 43.05], [-2.79, 9.62, 42.46], [-2.79, 3.89, 42.48], [-2.78, 7.04, 42.47], [-5.48, 4.87, 41.8], [0.29, 8.13, 41.1], [-3.29, 4.01, 40.45], [-2.51, 9.18, 40.43], [-5.47, 8.13, 40.44], [-1.96, 7.27, 39.86], [-3.52, 5.92, 39.67], [-6.97, 5.93, 39.17], [-3.11, 10.53, 38.97], [-5.09, 6.35, 38.38], [-0.48, 7.15, 38.4], [-5.09, 3.78, 38.39], [-3.17, 8.13, 37.72], [-2.02, 4.86, 37.03], [-0.98, 7.27, 36.37], [-4.81, 5.92, 36.35], [-7.78, 4.87, 36.36], [-4.26, 4.01, 35.78], [-1.21, 9.18, 35.59], [-4.66, 9.19, 35.09], [-5.41, 7.28, 34.9], [-2.79, 9.6, 34.32], [-2.79, 3.91, 34.32], [-2.78, 7.03, 34.31], [-5.5, 4.9, 33.62], [0.3, 8.16, 33.01], [-3.32, 4.05, 32.3], [-2.53, 9.17, 32.31], [-5.47, 8.15, 32.29], [-1.84, 7.31, 31.65], [-3.39, 5.93, 31.43], [-7.09, 6.04, 30.89], [-3.1, 10.59, 30.95], [-5.09, 6.34, 30.37], [-0.41, 7.24, 30.29], [-5.18, 3.87, 30.18], [-3.26, 8.28, 29.58]], "largest_force_eV_per_A": 0.024}, "notes_on_the_results": {"warnings": ["r²SCAN inverts InSb's bands, at least with spin–orbit coupling, so its shifts are those of its p and s levels at Γ, which were told apart once beforehand. Its edges are less sure for that."]}, "run_times": ["structure search with the learned potential PET-MAD and D3 (180 atoms): 400 s on 16 vCPUs (AMD EPYC).", "r²SCAN+rVV10 potentials and edges of a bulk crystal in our DFT code, 2 runs (2 to 12 atoms): 5 s each on 16 vCPUs (AMD EPYC).", "HSE06 band edges of a bulk crystal in our DFT code, 2 runs (2 to 12 atoms): 6 to 12 s each on 16 vCPUs (AMD EPYC).", "r²SCAN+rVV10 relaxation of a slab in our DFT code, 4 runs (60 to 180 atoms): 99 to 2,169 s each on 16 vCPUs (Intel Xeon).", "r²SCAN+rVV10 single point of a slab in our DFT code, 3 runs (60 to 180 atoms): 75 to 547 s each on 16 vCPUs (Intel Xeon)."]}